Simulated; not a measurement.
{"material": "amorphous Si₃₉Ta₃₈Al₁₇Y₆ oxynitride with 17% N", "family": "silicate, aluminate and oxynitride glasses", "design": {"Al": 17, "Mg": 0, "Sr": 0, "La": 0, "Y": 6, "Sc": 0, "Ta": 38, "Ti": 0, "nitrogen": 17}, "nominal_atomic_percent": {"Si": 13.39, "Ta": 13.05, "Al": 5.84, "Y": 2.06, "O": 54.5, "N": 11.16}, "method": "One small cell of this glass, which a learned potential quenched from the melt. r²SCAN in the DFT code relaxed the atoms without spin, in a cell whose volume the potential had set, and HSE06 was run on the result. A gap lies between a cell's highest filled and lowest empty levels at Γ, so tail and defect states count. The formation energy is from the elements' crystals and O₂ and N₂ molecules, with no correction. The quench is many orders of magnitude faster than any real melt's, and the glass has no hydrogen or pores, so a deposited film may be denser or lighter. This composition may crystallise, unmix or lose nitrogen when it is really melted.", "check_against_measurements": "None of these values has been checked against measurements.", "atoms_in_the_cell": {"Al": 5, "N": 9, "O": 45, "Si": 11, "Ta": 11, "Y": 1}, "shows_crystalline_order": false, "formation_energy_ev_per_atom": -2.619, "r2scan_gap_ev": 3.193, "hse06_gap_ev": 4.136, "relaxation": {"converged": true, "steps": 12, "energy_change_ev": -0.298, "largest_force_left_ev_per_angstrom": 0.026}, "structure_from_the_learned_potential": {"cubic_cell_side_angstrom": 10.524, "positions_angstrom": {"Al": [[0.648, 0.501, 5.791], [4.312, 7.043, 7.847], [5.302, 3.894, 8.996], [9.971, 6.95, 3.542], [8.505, 1.797, 5.564]], "N": [[3.504, 7.816, 6.327], [7.667, 6.56, 7.534], [5.36, 8.235, 8.991], [5.282, 1.974, 8.679], [1.467, 6.781, 4.126], [5.145, 5.218, 7.366], [7.548, 2.498, 0.259], [5.753, 4.689, 0.143], [9.616, 2.955, 4.688]], "O": [[6.734, 3.754, 2.457], [8.398, 5.203, 0.815], [9.427, 7.773, 5.024], [1.677, 9.688, 2.149], [4.848, 4.261, 4.78], [8.557, 0.08, 1.595], [10.091, 6.231, 9.218], [2.754, 5.267, 6.056], [3.63, 3.884, 9.793], [3.787, 2.847, 6.649], [1.295, 0.08, 10.239], [9.847, 2.258, 1.791], [3.438, 6.396, 9.232], [9.825, 5.097, 6.432], [4.469, 1.813, 3.285], [0.98, 7.093, 6.813], [3.576, 9.857, 4.376], [4.083, 0.064, 1.296], [8.848, 7.927, 2.203], [2.785, 5.486, 1.738], [2.928, 8.631, 0.09], [7.166, 10.337, 9.052], [6.779, 9.104, 6.57], [2.109, 1.914, 2.077], [0.229, 6.231, 1.987], [6.442, 9.163, 1.381], [1.72, 9.792, 6.234], [1.292, 4.191, 3.306], [8.067, 1.738, 7.227], [7.552, 9.437, 3.803], [4.196, 0.136, 6.751], [9.414, 0.228, 5.395], [6.966, 1.774, 4.711], [7.076, 3.917, 8.388], [0.355, 1.559, 7.137], [7.469, 4.404, 5.773], [9.158, 8.664, 7.466], [9.381, 1.169, 9.791], [0.289, 8.244, 0.303], [2.718, 1.272, 8.542], [8.122, 7.856, 10.083], [1.127, 2.856, 9.918], [9.046, 5.498, 3.883], [1.331, 1.132, 4.278], [4.855, 7.136, 1.121]], "Si": [[2.167, 6.79, 5.713], [9.032, 4.518, 5.128], [7.838, 9.261, 2.199], [3.285, 9.493, 5.981], [7.167, 4.102, 0.864], [1.59, 5.727, 2.812], [1.508, 9.234, 0.576], [4.026, 1.516, 7.604], [6.923, 5.073, 7.218], [4.094, 4.406, 6.23], [8.814, 1.479, 0.798]], "Ta": [[4.011, 5.586, 0.269], [0.455, 2.561, 3.273], [5.817, 2.926, 3.853], [7.223, 8.436, 8.444], [9.461, 6.829, 0.438], [9.759, 6.732, 7.442], [8.319, 9.157, 5.53], [3.007, 0.369, 2.906], [0.664, 1.416, 8.986], [7.238, 1.687, 8.873], [4.848, 8.799, 0.314]], "Y": [[3.125, 1.985, 0.083]]}}, "structure_relaxed_by_dft": {"cubic_cell_side_angstrom": 10.524, "positions_angstrom": {"Al": [[0.654, 0.552, 5.824], [4.312, 7.008, 7.855], [5.293, 3.891, 9.004], [9.944, 6.944, 3.54], [8.483, 1.82, 5.578]], "N": [[3.509, 7.808, 6.325], [7.649, 6.546, 7.572], [5.402, 8.159, 8.997], [5.244, 1.956, 8.729], [1.438, 6.781, 4.144], [5.124, 5.168, 7.383], [7.538, 2.534, 0.272], [5.768, 4.79, 0.1], [9.596, 2.975, 4.685]], "O": [[6.725, 3.836, 2.448], [8.391, 5.259, 0.777], [9.387, 7.738, 5.056], [1.813, 9.579, 2.135], [4.843, 4.184, 4.811], [8.562, 0.11, 1.602], [10.099, 6.203, 9.202], [2.752, 5.242, 6.03], [3.614, 3.861, 9.836], [3.733, 2.806, 6.684], [1.267, 0.168, 10.367], [9.862, 2.292, 1.79], [3.408, 6.392, 9.254], [9.795, 5.13, 6.426], [4.516, 1.829, 3.199], [1.004, 7.069, 6.815], [3.543, 9.884, 4.395], [4.131, 0.063, 1.294], [8.896, 7.952, 2.177], [2.797, 5.484, 1.781], [2.985, 8.784, 10.441], [7.145, 10.338, 9.045], [6.814, 9.077, 6.566], [2.095, 1.86, 2.074], [0.228, 6.209, 1.985], [6.487, 9.142, 1.334], [1.712, 9.823, 6.268], [1.298, 4.187, 3.332], [8.036, 1.716, 7.238], [7.589, 9.43, 3.781], [4.201, 0.099, 6.793], [9.416, 0.25, 5.414], [6.963, 1.78, 4.692], [7.057, 3.874, 8.386], [0.356, 1.62, 7.157], [7.456, 4.389, 5.786], [9.186, 8.654, 7.441], [9.365, 1.168, 9.802], [0.381, 8.215, 0.272], [2.68, 1.207, 8.563], [8.209, 7.89, 10.057], [1.082, 2.875, 9.86], [9.025, 5.494, 3.868], [1.302, 1.161, 4.29], [4.741, 7.186, 1.149]], "Si": [[2.185, 6.777, 5.715], [9.004, 4.544, 5.13], [7.866, 9.268, 2.169], [3.274, 9.492, 5.994], [7.159, 4.158, 0.852], [1.578, 5.737, 2.824], [1.562, 9.253, 0.54], [3.992, 1.477, 7.635], [6.918, 5.05, 7.238], [4.073, 4.353, 6.244], [8.813, 1.518, 0.811]], "Ta": [[3.975, 5.558, 0.27], [0.438, 2.578, 3.299], [5.825, 2.927, 3.816], [7.24, 8.387, 8.426], [9.506, 6.829, 0.397], [9.779, 6.757, 7.423], [8.333, 9.175, 5.513], [3.037, 0.356, 2.86], [0.627, 1.406, 8.997], [7.205, 1.673, 8.882], [4.871, 8.783, 0.307]], "Y": [[3.126, 1.937, 0.084]]}}, "run_times": ["a learned potential's quench at 7 K/ps in LAMMPS, 4 melts to a run, 4 runs (399 atoms): 3,932 to 4,155 s each on 4 vCPUs (AMD EPYC).", "a learned potential's quench of 6 small cells in LAMMPS (81 atoms): 224 s on 4 vCPUs (AMD EPYC).", "r²SCAN relaxation, 6 runs (79 to 82 atoms): 42 to 120 s each on 16 vCPUs (AMD EPYC, Intel Xeon).", "r²SCAN single point, 6 runs (79 to 82 atoms): 9 to 17 s each on 16 vCPUs (AMD EPYC, Intel Xeon).", "HSE06 single point, 6 runs (79 to 82 atoms): 14 to 33 s each on 16 vCPUs (AMD EPYC, Intel Xeon)."]}